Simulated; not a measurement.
{"formula": "Ca4Cu3Zn2As5", "space_group": "P6_3/mmc", "property": "effective masses", "method": {"name": "r²SCAN without spin–orbit coupling or phonons, as the bare bands' conductivity masses, averaged over each edge's carriers at 300 K", "program": "The DFT code and BoltzTraP2 26.3.1"}, "notes": ["A carrier's mass is the harmonic mean over directions.", "The distance to the next band is the least at one k-point, among the states within 0.1 eV of the edge.", "Spin–orbit coupling splits a degenerate valence top, and can make the holes' density-of-states mass lighter."], "caution": "Some of these results are doubtful; see the notes after them.", "values": {"electron_mass_mₑ": 0.19, "electron_masses_by_direction_mₑ": {"in the ab plane": 0.13, "along c": 22}, "electron_density_of_states_mass_mₑ": 0.43, "effective_density_of_conduction_states_at_300_K_per_cm3": 7.1e+18, "conduction_bottom_at": "Γ", "distance_to_the_next_conduction_band_eV": 0.0, "hole_mass_mₑ": 0.25, "hole_masses_by_direction_mₑ": {"in the ab plane": 0.17, "along c": 4.1}, "hole_density_of_states_mass_mₑ": 0.55, "effective_density_of_valence_states_at_300_K_per_cm3": 1e+19, "valence_top_at": "Γ", "distance_to_the_next_valence_band_eV": 0.0}, "structure": {"cell": {"a": 4.156, "c": 37.765}, "sites": [["Ca", "4e", 0, 0, 0.0923], ["Ca", "4e", 0, 0, 0.1974], ["Cu", "2c", "1/3", "2/3", 0.25], ["Cu", "4f", "1/3", "2/3", 0.6442], ["Zn", "4f", "1/3", "2/3", 0.0243], ["As", "2d", "1/3", "2/3", 0.75], ["As", "4f", "1/3", "2/3", 0.1449], ["As", "4f", "1/3", "2/3", 0.5444]], "relaxed_in": "r²SCAN", "starting_structure": "a guess, made by putting other elements into another crystal's structure, and relaxing or resizing it with learned potentials"}, "ground_state": {"method": "r²SCAN", "program": "dft", "energy_above_hull_meV_per_atom": 0, "magnetic_order": "none"}, "notes_on_the_results": {"notes": ["Two bands meet at the conduction bottom, to within 5 meV.", "Two bands meet at the valence top, to within 5 meV.", "The gap of these bands, 0.14 eV, is well under HSE06's with spin–orbit coupling, 0.54, so a light band's mass is probably too light.", "The remaining notes are on the crystal's structure and ground state.", "In r²SCAN, a gap as narrow as this crystal's is often half the real one, or less."], "on_the_method": {"known_error": "These bands' gap is far from HSE06's, which our tests don't cover, and a light band's mass can then be off by a factor of two or more."}}, "run_times": {"this_property": ["r²SCAN single point with band energies, 6 runs (28 atoms, 64 k-points): from 24 s (bands at 28 k-points) to 2.4 min (bands at 320 k-points) on 16 vCPUs (Intel Xeon), summing to 6.8 min.", "r²SCAN single point with band energies (28 atoms, 64 k-points, bands at 1 k-point): 39 s on 4 vCPUs (Intel Xeon).", "BoltzTraP2, band interpolation and Boltzmann transport (28 atoms, 16 bands, 87 irreducible k-points): 36 s on 4 vCPUs (AMD EPYC).", "Together these used 1.9 vCPU-hours."]}}